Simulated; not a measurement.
{"reaction": "WBr5 + PH3 → W(PH2)Br4 + HBr", "what": "Protolysis in the gas: the PH2 of PH3 takes the place of Br on W, and that leaves with its H.", "about": "One reaction of two uncharged molecules in the gas. The first is a precursor for atomic layer or chemical vapour deposition, a fragment of one or the product of its earlier exchanges, and the other a co-reactant, etchant, by-product or radical that it may meet. Such reactions run where doses overlap, and are only analogues of those on a surface. The reaction was listed by rule, so the same pair may react faster in another way, and its molecules may never have been made. Each is taken as a monomer, though some, such as BH3 and many of Al's, dimerise. Formulas show which atoms are joined, and no multiple bonds.", "method": {"program": "PySCF 2.15.1, in Gaussian basis sets with density fitting. Elements beyond Kr have scalar-relativistic core potentials, and lighter ones no relativity.", "search": "The learned potential OrbMol-v2 searched each molecule's shapes, conformers and spins. It sought the path from random guesses with the bonds half made, and by drawing the free molecules together, and followed each saddle down on both sides. Isomers of one complex are taken to interconvert freely.", "structures": "The lowest few forms of each molecule and the lowest path's saddles were relaxed in ωB97X-D3(BJ), in def2-TZVP with def2-SVP on C and H. So were that path's intermediates, and the reactants' complex and the deepest one where the potential binds them by over 34 kJ/mol, in one whole spin. That functional also gave the harmonic vibrations (by finite differences), the dipoles, the Mayer bond orders and the Hirshfeld charges, whose free atoms are spherical, spin-restricted Hartree–Fock ones.", "energies": "Single points on those structures in def2-TZVPD, with no counterpoise correction. ωB97M-V is the main method, and each molecule has the spin that is lowest in it. Open shells are unrestricted, and so is a singlet saddle, pair's complex or molecule with a partly filled d shell, where ωB97X-D3(BJ) finds that lower. Those states were tested for stability only in that functional, from which the others start. The d⁰ molecules of Cr, Ru and Os were tested too, unless a doubt says otherwise, but are taken as open shells only where all four functionals prefer that by 8 kJ/mol or more, since exact exchange favours it. Other singlet molecules are restricted and untested. r²SCAN has no exact exchange, and usually puts barriers too low. Spin–orbit coupling is left out, but for the levels of free O, OH and halogen atoms, which are from separate first-order PBE0 runs in our DFT code.", "CCSD(T)": "On restricted Hartree–Fock orbitals with a frozen core, in def2-TZVPP, plus MP2's change on going to def2-QZVPP. It isn't extrapolated to a complete basis. Transition metals' outer s and p shells, and the d shells of Ga to Br and In to I, are correlated in these valence bases with no counterpoise correction, which overbinds their saddles and complexes (by up to 26 kJ/mol, or 39%, in a few tests in MP2).", "thermal_terms": "Ideal gases at 1 bar, of rigid rotors with unscaled harmonic vibrations, each in one conformer. The entropy of modes under about 100 cm⁻¹ is damped by Grimme's formula. All the methods share these terms.", "rates": "Transition-state theory from the free reactants over each saddle, with Eckart's tunnelling. That is in series with their meeting, as hard spheres 5 Å across, and with the products' parting, by detailed balance with such a meeting (or for a single product, with its falling apart at kT/h). They're forward rates, in the limit of high pressure, with any complex in a steady state. An error of 10 kJ/mol changes one eightfold at 300 °C. The shared entropies' error can be tenfold too, and isn't in the spread."}, "known_errors": ["Against measurements on small molecules, ωB97M-V missed three of our five marks. Its reaction enthalpies are off by 7 kJ/mol on average (8%) in 27 cases with no transition metal, which passed, and by 20 (24%) in 14 with one, which missed. Its 16 rates of abstraction are off threefold on average, which passed. Its 12 other rates are off twentyfold, and their changes between like cases by 106%, which missed. The worst are its only two of transition metals: Ti(NMe2)4 with NH3 is ten million times too slow, for no known reason, and Fe(CO)4 with H2, which changes spin, 20,000 times too fast. Its 20 activation energies are off by 7 kJ/mol (42%), which missed. In that order CCSD(T), which lacks that Ti case, is off by 6%, 16%, elevenfold, eightfold and 21%. Four more cases have no calculated rate. Nearly all the rates are of silanes and germanes, and none is of Mo, W, Ru, Rh or Ir, nor of an exchange between centres, a silylation, an addition to an oxo or a transfer of O.", "In 47 random cases with a rate, most of them small, a separate search from other random starts gave one over ten times higher in 1 (2%), by 300,000 times, and over ten times lower in 2.", "DFT refines only the potential's lowest saddle for a stage, unless that fails. "], "molecules": {"WBr5": {"spin": "doublet", "reacting_bonds": ["W–Br 2.39 Å, order 1.20"], "charges_e": ["W +0.39"], "dipole_D": 1.19, "symmetry_number": 2}, "PH3": {"spin": "singlet", "reacting_bonds": ["H–P 1.42 Å, order 0.98"], "dipole_D": 0.72, "symmetry_number": 3}, "W(PH2)Br4": {"spin": "doublet", "reacting_bonds": ["W–P 2.32 Å, order 1.38"], "charges_e": ["W +0.32"], "dipole_D": 1.91, "symmetry_number": 1}, "HBr": {"spin": "singlet", "reacting_bonds": ["H–Br 1.42 Å, order 0.99"], "dipole_D": 0.95, "symmetry_number": 1}}, "reaction_enthalpy_at_298_K_kJ_mol": {"ωB97M-V": 32.8, "PW6B95-D3(BJ)": 32.6, "PBE0-D3(BJ)": 26.4, "r²SCAN-D4": 32.1, "CCSD(T)": 26.6, "range": "6.4 kJ/mol, 21% of their mean size", "signs": "agree"}, "of_which_zero_point_kJ_mol": -1.0, "reaction_entropy_at_298_K_J_mol_K": -3.2, "ωB97M-V_reaction_free_energy_at_1_bar_kJ_mol": {"100 °C": 33.8, "200 °C": 33.6, "300 °C": 33.2, "400 °C": 32.6}, "paths": [{"whole_spin": "doublet", "tries": 216, "path": "The lowest found. A lower one may exist.", "stages": [{"saddle_between": "the reactants' complex and the products' complex, by descents in DFT", "imaginary_mode_cm-1": "477i", "enthalpy_over_the_free_reactants_at_298_K_kJ_mol": {"ωB97M-V": 64.3, "PW6B95-D3(BJ)": 58.8, "PBE0-D3(BJ)": 46.6, "r²SCAN-D4": 59.1, "range": "17.7 kJ/mol, 31% of their mean size", "signs": "agree"}, "of_which_zero_point_kJ_mol": -0.8, "entropy_at_298_K_J_mol_K": -159.5, "parting": ["W–Br 2.78 Å, order 0.49", "H–P 1.92 Å, order 0.26"], "forming": ["W–P 2.53 Å, order 0.91", "H–Br 1.54 Å, order 0.69"], "charge_on_the_first_reactants_atoms_e": -0.06, "spin_on_them": 1.02, "structure_Å": "W 0.00 0.00 0.00; Br -1.11 -0.64 -2.46; Br 1.72 -1.65 -0.50; Br 0.79 1.82 -1.35; Br -2.19 0.88 0.60; Br 0.86 0.38 2.18; P -1.31 -2.15 0.27; H -0.43 -3.08 0.85; H -1.62 -1.81 -1.59; H -2.19 -1.94 1.35"}], "lowest_complexes_found": [{"what": "the reactants' complex", "enthalpy_over_the_free_reactants_at_298_K_kJ_mol": {"ωB97M-V": -73.6, "PW6B95-D3(BJ)": -77.8, "PBE0-D3(BJ)": -83.8, "r²SCAN-D4": -68.7, "range": "15.1 kJ/mol, 20% of their mean size", "signs": "agree"}, "entropy_at_298_K_J_mol_K": -163.7, "parting": ["W–Br 2.46 Å, order 1.05", "H–P 1.40 Å, order 0.95"], "forming": ["W–P 2.54 Å, order 0.69", "H–Br 3.09 Å, order 0.00"], "charge_on_the_first_reactants_atoms_e": -0.25, "spin_on_them": 1.0}]}], "rates": {"°C": [100, 200, 300, 400], "log10_rate_constant_cm3_per_molecule_and_s": {"ωB97M-V": [-23.7, -21.7, -20.3, -19.4], "PW6B95-D3(BJ)": [-23.0, -21.1, -19.8, -18.9], "PBE0-D3(BJ)": [-21.3, -19.8, -18.7, -18.0], "r²SCAN-D4": [-23.0, -21.1, -19.9, -18.9], "range": [2.4, 1.9, 1.6, 1.4]}, "ωB97M-V_log10_chance_per_collision": [-14.3, -12.4, -11.0, -10.1], "ωB97M-V_limited_at_300_°C_by": "a saddle", "ωB97M-V_tunnelling_factor_at_the_highest_saddle": [1.2, 1.1, 1.1, 1.0]}, "doubts": ["An open 5d shell has strong spin–orbit coupling, which is left out, and can move these energies by tens of kJ/mol."], "run_times": ["search over shapes, conformers and spins, with the learned potential OrbMol-v2, 4 runs (2 to 8 atoms): 14 to 27 s each on 4 vCPUs (AMD EPYC, Intel Xeon).", "ωB97X-D3(BJ) relaxations and vibrations, and single points in four functionals, in PySCF, 2 runs (6 to 8 atoms): 5,810 to 6,955 s each on 16 vCPUs (AMD EPYC).", "ωB97X-D3(BJ) relaxations and vibrations, and single points in four functionals, in PySCF, 2 runs (2 to 4 atoms): 10 to 21 s each on 4 vCPUs (AMD EPYC).", "search for a reaction's path, with the learned potential OrbMol-v2, 2 runs (10 atoms): 242 to 541 s each on 16 vCPUs (AMD EPYC).", "ωB97X-D3(BJ) saddle search and vibrations, and single points in four functionals, in PySCF (10 atoms): 11,003 s on 16 vCPUs (Intel Xeon).", "ωB97X-D3(BJ) relaxation of a complex, its vibrations, and single points in four functionals, in PySCF (10 atoms): 3,690 s on 16 vCPUs (AMD EPYC).", "CCSD(T) in a triple-zeta basis, and MP2 in that and a quadruple-zeta one, in PySCF, 2 runs (6 to 8 atoms): 10,660 to 23,106 s each on 32 vCPUs (AMD EPYC, Intel Xeon).", "CCSD(T) in a triple-zeta basis, and MP2 in that and a quadruple-zeta one, in PySCF, 2 runs (2 to 4 atoms): 6 to 7 s each on 4 vCPUs (AMD EPYC)."]}